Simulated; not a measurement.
{"series": "Adsorption of trimethylsilyl compounds, Me3SiX, on aminated monoclinic HfO₂(001), with 3.8 bridging NH₂ and 3.8 bridging OH per nm², beyond DFT", "what_changes": "the group X", "about": "These values are gathered from the members' own records, and the series may have further members that aren't given here. A pair of members is compared in the methods that have both. The methods disagree on it if two put it in opposite orders, each by more than any stated margin, and it's otherwise too close to tell if one is within that margin. Signs are counted likewise. A percentage is null where the mean size is within the margin. Agreement between methods doesn't show that they're right.", "quantities": [{"quantity": "adsorption energy, in eV", "methods_and_checks": ["Plane-wave PAW DFT, with one adsorbate in a periodic slab's cell. A learned potential proposed the poses, r²SCAN+rVV10 relaxed the best, and the other functionals took its lowest structure, which they relaxed again on metals and left as it was elsewhere, so another form may be lower in them. Each value is for the lowest structure found in which the adsorbate stays whole, counted from the clean slab and the free adsorbate, and is negative for binding. A member that reacted in every start, or in effect in its lowest structure, is missing. Reactions weren't searched for and no barrier was calculated, so a member with no remark on a lower product may be only metastable too. Members can also differ in their cell, as each one's coverage shows, and unlike surfaces in their slab's thickness and in how fully they're ended. The methods beyond DFT are single points on r²SCAN+rVV10's structures. The RPA takes the whole slab and PBEsol's orbitals, and rSE adds renormalised single excitations. A CCSD(T)-corrected value is RPA+rSE's on the slab, or failing that r²SCAN+rVV10's, plus CCSD(T)'s difference from it on a capped cluster."], "members": [{"member": "SiMe3Cl", "note": "0.9 per nm²; Cl partly bonded to the surface's Hf at 3.42 Å; counted from a metastable form of the clean slab; the search also met a lower product of a reaction, at -1.07 eV in r²SCAN+rVV10; in r²SCAN+rVV10 its class is unchecked against measurements; in RPA+rSE its class is unchecked against measurements", "RPA+rSE": -0.49, "RPA": -0.36, "r²SCAN+rVV10": -0.54, "rev-vdW-DF2": -0.43, "RPBE-D3": -0.52, "HSE06-D3": -0.66, "ωB97M-V": -0.59}, {"member": "SiMe3(NMe2)", "note": "0.9 per nm²; hydrogen-bonded; counted from a metastable form of the clean slab; in r²SCAN+rVV10 its class is unchecked against measurements; in RPA+rSE its class is unchecked against measurements", "RPA+rSE": -0.66, "RPA": -0.49, "r²SCAN+rVV10": -0.72, "rev-vdW-DF2": -0.6, "RPBE-D3": -0.76, "HSE06-D3": -0.86, "ωB97M-V": -0.78}], "agreement": {"margin": 0.05, "all methods": {"on_each_member's_sign": {"agree": 2, "disagree": 0}, "on_each_pair's_order": {"agree": 1, "disagree": 0}}, "RPA against RPA+rSE": {"on_each_member's_sign": {"agree": 2, "disagree": 0}, "on_each_pair's_order": {"agree": 1, "disagree": 0}, "mean_difference": 0.15, "mean_absolute_difference_as_percent_of_the_mean_size": 26.1, "mean_absolute_difference_in_changes_between_members_as_percent_of_their_mean_size": 23.5}, "r²SCAN+rVV10 against RPA+rSE": {"on_each_member's_sign": {"agree": 2, "disagree": 0}, "on_each_pair's_order": {"agree": 1, "disagree": 0}, "mean_difference": -0.055, "mean_absolute_difference_as_percent_of_the_mean_size": 9.6, "mean_absolute_difference_in_changes_between_members_as_percent_of_their_mean_size": 5.9}, "rev-vdW-DF2 against RPA+rSE": {"on_each_member's_sign": {"agree": 2, "disagree": 0}, "on_each_pair's_order": {"agree": 1, "disagree": 0}, "mean_difference": 0.06, "mean_absolute_difference_as_percent_of_the_mean_size": 10.4, "mean_absolute_difference_in_changes_between_members_as_percent_of_their_mean_size": 0.0}, "RPBE-D3 against RPA+rSE": {"on_each_member's_sign": {"agree": 2, "disagree": 0}, "on_each_pair's_order": {"agree": 1, "disagree": 0}, "mean_difference": -0.065, "mean_absolute_difference_as_percent_of_the_mean_size": 11.3, "mean_absolute_difference_in_changes_between_members_as_percent_of_their_mean_size": 41.2}, "HSE06-D3 against RPA+rSE": {"on_each_member's_sign": {"agree": 2, "disagree": 0}, "on_each_pair's_order": {"agree": 1, "disagree": 0}, "mean_difference": -0.185, "mean_absolute_difference_as_percent_of_the_mean_size": 32.2, "mean_absolute_difference_in_changes_between_members_as_percent_of_their_mean_size": 17.6}, "ωB97M-V against RPA+rSE": {"on_each_member's_sign": {"agree": 2, "disagree": 0}, "on_each_pair's_order": {"agree": 1, "disagree": 0}, "mean_difference": -0.11, "mean_absolute_difference_as_percent_of_the_mean_size": 19.1, "mean_absolute_difference_in_changes_between_members_as_percent_of_their_mean_size": 11.8}}}]}